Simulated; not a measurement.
{"material": "Pnma GeS(001) on I-42d CuBSe₂(101)", "family": "junctions of semiconductors and insulators", "design": {"substrate": "CuBSe2", "film": "GeS", "fit": 1}, "method": "One abrupt interface between two stoichiometric slabs in vacuum, at 0 K, with the film strained to the substrate. Indices are on the axes of each space group's standard setting. Each crystal was relaxed beforehand in r²SCAN+rVV10 in VASP. The learned potential PET-MAD ranked its faces and endings, and with D3 chose the arrangement, and but for magnetic metals and some other magnets set the film's thinning and inner displacements and each slab's far face, which DFT holds as they are. r²SCAN+rVV10 in our DFT code (PAW, 480 eV, dipole correction) relaxed up to 6 Å on each side of the interface, and the same atoms of each slab alone, for up to three pairs of endings. The values are those of the pair with the highest work of separation less the cost of its two cuts, which is the potential's less what the bare slabs gain in DFT. Band edges are those of the unstrained bulk crystals in HSE06, plus any spin–orbit shift from r²SCAN in VASP, lined up by the atoms' potentials in each slab's middle, and followed to the interface along any field there.", "check_against_measurements": {"summary": "The valence offsets were compared with published measurements on 103 pairs, whatever face was measured, and the conduction offsets on 40, many of them derived from measured gaps. They were 0.91 and 0.93 eV off (root mean square). Half of the valence offsets were within 0.38 eV, but 19 missed by over 1 eV, and the worst by 3.9 eV. Sorted afterwards, those with a face that is said to be made neutral by a partly filled plane, or with a warning of a field, did no better than predicting no change, and those with a gap of over 6 eV were about 1.2 eV off. The work and the dipole are unchecked. About a fifth of the library was added after this comparison: most of its magnets, ordered alloys and semimetals, every crystal of over 24 atoms, and those with Pr, Nd or a noble gas.", "properties": {"valence offset": {"bar": "missed, with a mean error in a change of 0.92 eV, against a bar of 0.35 and 1.76 for predicting no change", "least_change_taken_as_resolved": "0.95 eV"}, "conduction offset": {"bar": "missed, with a mean error in a change of 0.70 eV, against a bar of 0.35 and 1.42 for predicting no change", "least_change_taken_as_resolved": "0.95 eV"}}}, "known_limit": "Our DFT code often warns that a k-mesh, which is shifted off Γ, lacks the crystal's symmetry. For 107 bulk crystals with that warning, the HSE06 gaps were within 0.1 eV of VASP's. Its effect on the slabs is untested.", "warnings": ["Nothing tests how far the two crystals would react in time, or whether this interface could be grown. Other faces, endings or oxygen contents can give very different values."], "caution": "Some of these results are doubtful; see the notes after them.", "substrate": {"formula": "CuBSe2", "space_group": "I-42d", "lattice_lengths_A": [5.273, 5.273, 9.643], "face": "(101)", "cells_in_the_ending": 1, "outer_planes_before_relaxing": "Cu, Se at 0.6 Å, Cu at 1.2 Å, Se at 1.9 Å", "on_the_relaxed_bare_face": "each element's outermost atom lies at a depth of 0.0 Å for Se, 0.3 Å for Cu and 1.9 Å for B", "hse06_gap_eV": 2.34, "r2scan_rvv10_gap_without_spin_orbit_coupling_eV": 1.66, "spin_orbit_coupling_included": true, "bare_ionisation_energy_eV": 5.24, "bare_electron_affinity_eV": 2.9}, "film": {"formula": "GeS", "space_group": "Pnma", "lattice_lengths_A": [10.519, 3.602, 4.409], "face": "(001)", "cells_in_the_ending": 1, "outer_planes_before_relaxing": "Ge, S₂ at 1.6 Å, Ge at 2.2 Å", "on_the_relaxed_bare_face": "each element's outermost atom lies at a depth of 0.0 Å for Ge and 1.2 Å for S", "note": "The lattice lengths are the unstrained crystal's, and the bare levels the strained film's.", "hse06_gap_eV": 1.69, "r2scan_rvv10_gap_without_spin_orbit_coupling_eV": 1.3, "spin_orbit_coupling_included": true, "bare_ionisation_energy_eV": 5.11, "bare_electron_affinity_eV": 3.42}, "fit": "3 cells of GeS(001) on 4 of CuBSe₂(101), with [100] along [010], in 115.9 Å² and 248 atoms; the film is strained by +1.7% and +0.3% in the plane and −1.6% along its normal", "values": {"valence_offset_eV": 0.12, "conduction_offset_eV": -0.54, "work_of_separation_J_per_m2": 0.51, "shortest_distance_across_A": 2.23, "interface_dipole_eV": -0.01, "alignment": "between types I and II, as the two valence edges are nearly level"}, "standard_errors": {}, "definitions": {"valence_offset_eV": "The film's valence edge less the substrate's.", "conduction_offset_eV": "The film's conduction edge less the substrate's.", "work_of_separation_J_per_m2": "The energy to part the interface into two relaxed slabs, with the film still strained.", "shortest_distance_across_A": "The shortest distance between an atom of the substrate and one of the film.", "interface_dipole_eV": "How far joining raises the film's levels against the substrate's, from where a common vacuum level puts them."}, "search": ["the learned potential PET-MAD, with D3's dispersion, relaxed 64 placings of 2 pairs of endings, and has a work of separation of 0.51 J/m² for this one", "CuBSe₂ ends, before relaxing and in one cell of its face, in Cu, Se at 0.6 Å, Cu at 1.2 Å, Se at 1.9 Å", "GeS ends, before relaxing and in one cell of its face, in Ge, S₂ at 1.6 Å, Ge at 2.2 Å"], "other_endings": ["in the same DFT with CuBSe₂ ending in Se, B at 0.4 Å, Se at 0.9 Å, B at 1.5 Å, which ranks 0.28 J/m² behind: valence offset +0.20 eV, conduction offset −0.45 eV, dipole −0.43 eV and work of separation 0.23 J/m², with a bare ionisation energy of 5.74 eV for CuBSe₂ and Ge–B nearest across (its joined cell's furthest atom, of Ge, moved 1.19 Å)"], "bonding": "shortest distance across 2.23 Å (S–Cu, the film's atom first); contacts within 1.17 times their covalent radii and 0.7 Å of both atoms' shortest: S–Cu 0.9 per nm² at 2.23 Å, Ge–Cu 2.6 per nm² at 2.29–2.41 Å, Ge–Se 0.9 per nm² at 2.46 Å", "structure": {"cell_A": [[-10.547, 0.0, 0.0], [0.0, -10.991, 0.0], [0.0, 0.0, 56.0]], "symbols": "Se B Se B Se Cu Se Cu Se B Se B Se Cu Se Cu Se B Se B Se Cu Se Cu Se B Se B Se Cu Se Cu Se B Se B Se Cu Se Cu Se B Se B Se Cu Se Cu Se B Se B Se Cu Se Cu Se B Se B Se Cu Se Cu Se B Se B Se Cu Se Cu Se B Se B Se Cu Se Cu Se B Se B Se Cu Se Cu Se B Se B Se Cu Se Cu Se B Se B Se Cu Se Cu Se B Se B Se Cu Se Cu Se B Se B Se Cu Se Cu Se B Se B Se Cu Se Cu Ge S S Ge Ge S S Ge Ge S S Ge Ge S S Ge Ge S S Ge Ge S S Ge Ge S S Ge Ge S S Ge Ge S S Ge Ge S S Ge Ge S S Ge Ge S S Ge Ge S S Ge Ge S S Ge Ge S S Ge Ge S S Ge Ge S S Ge Ge S S Ge Ge S S Ge Ge S S Ge Ge S S Ge Ge S S Ge Ge S S Ge Ge S S Ge Ge S S Ge Ge S S Ge Ge S S Ge Ge S S Ge Ge S S Ge Ge S S Ge", "substrate_atoms": 128, "positions_from_the_learned_potential_A": [[-3.99, -4.97, 7.51], [-4.98, -3.5, 8.39], [-4.18, -1.68, 8.21], [-2.64, -5.58, 8.93], [-6.67, -3.86, 9.32], [-2.69, -2.02, 10.06], [-1.07, -0.43, 10.68], [-5.27, -4.21, 11.22], [-3.96, -2.4, 12.03], [-5.28, -0.84, 12.41], [-6.83, -4.64, 12.98], [-2.64, -2.94, 13.55], [-1.32, -1.37, 13.92], [-5.27, -5.06, 14.71], [-3.71, -3.37, 15.29], [-5.27, -1.68, 15.87], [-6.59, -5.37, 16.66], [-2.64, -3.8, 17.02], [-1.56, -2.1, 17.6], [-2.64, -0.41, 18.18], [-3.96, -4.34, 18.55], [-5.27, -2.53, 19.34], [-3.71, -0.83, 19.89], [-2.66, -4.68, 20.48], [-6.63, -2.87, 21.23], [-2.64, -1.27, 21.61], [-4.14, -5.1, 22.26], [-5.32, -3.43, 22.76], [-4.05, -1.77, 23.03], [-7.63, -5.26, 23.66], [-5.97, -3.89, 24.65], [-2.61, -2.64, 24.55], [-1.35, -10.47, 7.51], [-2.35, -9.0, 8.39], [-1.55, -7.18, 8.21], [-0.01, -0.08, 8.93], [-4.04, -9.36, 9.32], [-0.06, -7.52, 10.06], [-8.98, -5.92, 10.68], [-2.63, -9.7, 11.22], [-1.32, -7.89, 12.03], [-2.64, -6.33, 12.41], [-4.2, -10.13, 12.98], [0.0, -8.44, 13.55], [-9.23, -6.87, 13.92], [-2.64, -10.56, 14.71], [-1.08, -8.87, 15.29], [-2.64, -7.18, 15.87], [-3.96, -10.86, 16.66], [0.0, -9.29, 17.02], [-9.47, -7.6, 17.6], [0.0, -5.91, 18.18], [-1.32, -9.83, 18.55], [-2.64, -8.03, 19.34], [-1.08, -6.34, 19.93], [-0.05, -10.15, 20.54], [-3.97, -8.33, 21.24], [-0.01, -6.77, 21.68], [-1.61, -10.55, 22.3], [-2.72, -8.81, 22.78], [-1.36, -7.28, 23.23], [-5.17, -10.82, 23.78], [-3.79, -9.11, 24.55], [-0.15, -8.49, 24.86], [-9.26, -4.97, 7.51], [-10.26, -3.5, 8.39], [-9.46, -1.68, 8.21], [-7.92, -5.58, 8.93], [-1.4, -3.86, 9.32], [-7.97, -2.02, 10.06], [-6.34, -0.43, 10.68], [-10.54, -4.21, 11.22], [-9.23, -2.4, 12.03], [-0.0, -0.84, 12.41], [-1.56, -4.64, 12.98], [-7.91, -2.94, 13.55], [-6.59, -1.37, 13.92], [-0.0, -5.06, 14.71], [-8.99, -3.37, 15.29], [-0.0, -1.68, 15.87], [-1.32, -5.37, 16.66], [-7.91, -3.8, 17.02], [-6.83, -2.1, 17.6], [-7.91, -0.41, 18.18], [-9.23, -4.34, 18.55], [0.0, -2.53, 19.34], [-9.0, -0.83, 19.91], [-7.93, -4.7, 20.49], [-1.35, -2.85, 21.24], [-7.91, -1.28, 21.62], [-9.48, -5.08, 22.23], [-0.07, -3.4, 22.78], [-9.31, -1.78, 23.11], [-2.57, -5.31, 24.11], [-0.72, -3.85, 24.64], [-7.89, -2.81, 24.49], [-6.63, -10.47, 7.51], [-7.62, -9.0, 8.39], [-6.82, -7.18, 8.21], [-5.28, -0.08, 8.93], [-9.31, -9.36, 9.32], [-5.33, -7.52, 10.06], [-3.71, -5.92, 10.68], [-7.91, -9.7, 11.22], [-6.59, -7.89, 12.03], [-7.91, -6.33, 12.41], [-9.47, -10.13, 12.98], [-5.27, -8.44, 13.55], [-3.96, -6.87, 13.92], [-7.91, -10.56, 14.71], [-6.35, -8.87, 15.29], [-7.91, -7.18, 15.87], [-9.23, -10.86, 16.66], [-5.27, -9.29, 17.02], [-4.2, -7.6, 17.6], [-5.27, -5.91, 18.18], [-6.59, -9.83, 18.55], [-7.91, -8.03, 19.34], [-6.34, -6.35, 19.95], [-5.29, -10.16, 20.49], [-9.26, -8.33, 21.28], [-5.25, -6.77, 21.7], [-6.86, -10.57, 22.19], [-7.96, -8.86, 22.81], [-6.59, -7.34, 23.23], [-10.33, -10.73, 23.76], [-8.59, -9.36, 24.68], [-6.08, -8.75, 25.3], [-8.84, -9.18, 48.49], [-7.83, -7.35, 47.24], [-0.35, -9.19, 47.22], [-5.4, -7.35, 46.76], [-0.04, -7.35, 45.63], [-5.67, -9.18, 45.19], [-2.4, -7.36, 45.07], [-8.04, -9.19, 44.47], [-2.7, -9.19, 43.48], [-7.69, -7.36, 42.9], [-0.35, -9.19, 42.81], [-5.33, -7.36, 42.27], [-0.06, -7.37, 41.22], [-5.63, -9.18, 40.68], [-2.43, -7.35, 40.63], [-8.0, -9.18, 40.1], [-2.72, -9.18, 39.05], [-7.7, -7.35, 38.52], [-0.35, -9.19, 38.47], [-5.33, -7.36, 37.93], [-0.06, -7.37, 36.88], [-5.63, -9.18, 36.34], [-2.43, -7.35, 36.29], [-8.0, -9.18, 35.76], [-2.72, -9.18, 34.71], [-7.7, -7.35, 34.18], [-0.35, -9.19, 34.13], [-5.33, -7.36, 33.59], [-0.06, -7.37, 32.54], [-5.64, -9.19, 32.01], [-2.41, -7.38, 31.93], [-8.0, -9.17, 31.33], [-2.74, -9.19, 30.32], [-7.72, -7.3, 29.77], [-0.32, -9.18, 29.63], [-5.37, -7.44, 29.06], [-0.08, -7.32, 28.07], [-5.97, -9.11, 27.5], [-2.51, -7.43, 27.59], [-1.93, -9.24, 26.13], [-8.84, -1.85, 48.49], [-7.83, -0.02, 47.24], [-0.35, -1.86, 47.22], [-5.4, -0.02, 46.76], [-0.04, -0.03, 45.63], [-5.67, -1.85, 45.19], [-2.4, -0.03, 45.07], [-8.04, -1.86, 44.47], [-2.7, -1.86, 43.48], [-7.69, -0.03, 42.9], [-0.35, -1.86, 42.81], [-5.33, -0.03, 42.27], [-0.06, -0.04, 41.22], [-5.63, -1.86, 40.68], [-2.43, -0.03, 40.63], [-8.0, -1.85, 40.1], [-2.72, -1.86, 39.05], [-7.7, -0.02, 38.52], [-0.35, -1.86, 38.47], [-5.33, -0.03, 37.93], [-0.06, -0.04, 36.88], [-5.63, -1.86, 36.34], [-2.43, -0.03, 36.29], [-8.0, -1.85, 35.76], [-2.72, -1.86, 34.71], [-7.7, -0.02, 34.18], [-0.35, -1.86, 34.13], [-5.33, -0.03, 33.59], [-0.06, -0.04, 32.54], [-5.63, -1.86, 31.99], [-2.41, -0.02, 31.93], [-7.98, -1.87, 31.32], [-2.75, -1.85, 30.37], [-7.72, -0.05, 29.75], [-0.37, -1.88, 29.71], [-5.39, -10.86, 29.03], [-10.5, -0.08, 28.16], [-5.6, -1.82, 27.58], [-2.42, -10.98, 27.61], [-3.48, -1.9, 26.55], [-8.84, -5.52, 48.49], [-7.83, -3.69, 47.24], [-0.35, -5.52, 47.22], [-5.4, -3.68, 46.76], [-0.04, -3.69, 45.63], [-5.67, -5.51, 45.19], [-2.4, -3.69, 45.07], [-8.04, -5.53, 44.47], [-2.7, -5.53, 43.48], [-7.69, -3.69, 42.9], [-0.35, -5.53, 42.81], [-5.33, -3.7, 42.27], [-0.06, -3.7, 41.22], [-5.63, -5.52, 40.68], [-2.43, -3.69, 40.63], [-8.0, -5.51, 40.1], [-2.72, -5.52, 39.05], [-7.7, -3.68, 38.52], [-0.35, -5.53, 38.47], [-5.33, -3.7, 37.93], [-0.06, -3.7, 36.88], [-5.63, -5.52, 36.34], [-2.43, -3.69, 36.29], [-8.0, -5.51, 35.76], [-2.72, -5.52, 34.71], [-7.7, -3.68, 34.18], [-0.35, -5.53, 34.13], [-5.33, -3.7, 33.59], [-0.06, -3.7, 32.54], [-5.63, -5.52, 32.0], [-2.43, -3.7, 31.91], [-7.99, -5.51, 31.33], [-2.75, -5.55, 30.35], [-7.7, -3.7, 29.7], [-0.36, -5.53, 29.68], [-5.33, -3.71, 29.19], [-0.12, -3.7, 28.1], [-5.57, -5.56, 27.53], [-2.58, -3.76, 27.79], [-3.47, -5.55, 26.37]], "relaxed_positions_A": [[-3.99, -4.97, 7.51], [-4.98, -3.5, 8.39], [-4.18, -1.68, 8.21], [-2.64, -5.58, 8.93], [-6.67, -3.86, 9.32], [-2.69, -2.02, 10.06], [-1.07, -0.43, 10.68], [-5.27, -4.21, 11.22], [-3.96, -2.4, 12.03], [-5.28, -0.84, 12.41], [-6.83, -4.64, 12.98], [-2.64, -2.94, 13.55], [-1.32, -1.37, 13.92], [-5.27, -5.06, 14.71], [-3.71, -3.37, 15.29], [-5.27, -1.68, 15.87], [-6.59, -5.37, 16.66], [-2.64, -3.8, 17.02], [-1.56, -2.1, 17.6], [-2.64, -0.41, 18.18], [-3.96, -4.34, 18.55], [-5.27, -2.53, 19.34], [-3.71, -0.82, 19.89], [-2.66, -4.68, 20.49], [-6.63, -2.88, 21.23], [-2.64, -1.27, 21.6], [-4.14, -5.1, 22.27], [-5.33, -3.42, 22.76], [-4.04, -1.78, 23.03], [-7.63, -5.27, 23.67], [-5.97, -3.88, 24.65], [-2.63, -2.61, 24.61], [-1.35, -10.47, 7.51], [-2.35, -9.0, 8.39], [-1.55, -7.18, 8.21], [-0.01, -0.08, 8.93], [-4.04, -9.36, 9.32], [-0.06, -7.52, 10.06], [-8.98, -5.92, 10.68], [-2.63, -9.7, 11.22], [-1.32, -7.89, 12.03], [-2.64, -6.33, 12.41], [-4.2, -10.13, 12.98], [0.0, -8.44, 13.55], [-9.23, -6.87, 13.92], [-2.64, -10.56, 14.71], [-1.08, -8.87, 15.29], [-2.64, -7.18, 15.87], [-3.96, -10.86, 16.66], [0.0, -9.29, 17.02], [-9.47, -7.6, 17.6], [0.0, -5.91, 18.18], [-1.32, -9.83, 18.55], [-2.64, -8.03, 19.34], [-1.08, -6.34, 19.93], [-0.07, -10.16, 20.56], [-3.97, -8.34, 21.25], [-0.01, -6.78, 21.68], [-1.62, -10.56, 22.32], [-2.74, -8.82, 22.81], [-1.37, -7.29, 23.24], [-5.16, -10.82, 23.78], [-3.83, -9.06, 24.58], [-0.18, -8.52, 24.89], [-9.26, -4.97, 7.51], [-10.26, -3.5, 8.39], [-9.46, -1.68, 8.21], [-7.92, -5.58, 8.93], [-1.4, -3.86, 9.32], [-7.97, -2.02, 10.06], [-6.34, -0.43, 10.68], [-10.54, -4.21, 11.22], [-9.23, -2.4, 12.03], [-0.0, -0.84, 12.41], [-1.56, -4.64, 12.98], [-7.91, -2.94, 13.55], [-6.59, -1.37, 13.92], [0.0, -5.06, 14.71], [-8.99, -3.37, 15.29], [0.0, -1.68, 15.87], [-1.32, -5.37, 16.66], [-7.91, -3.8, 17.02], [-6.83, -2.1, 17.6], [-7.91, -0.41, 18.18], [-9.23, -4.34, 18.55], [0.0, -2.53, 19.34], [-9.0, -0.83, 19.91], [-7.95, -4.71, 20.5], [-1.35, -2.85, 21.23], [-7.91, -1.29, 21.61], [-9.48, -5.1, 22.25], [-0.09, -3.41, 22.78], [-9.31, -1.79, 23.1], [-2.6, -5.3, 24.17], [-0.74, -3.81, 24.64], [-7.89, -2.8, 24.51], [-6.63, -10.47, 7.51], [-7.62, -9.0, 8.39], [-6.82, -7.18, 8.21], [-5.28, -0.08, 8.93], [-9.31, -9.36, 9.32], [-5.33, -7.52, 10.06], [-3.71, -5.92, 10.68], [-7.91, -9.7, 11.22], [-6.59, -7.89, 12.03], [-7.91, -6.33, 12.41], [-9.47, -10.13, 12.98], [-5.27, -8.44, 13.55], [-3.96, -6.87, 13.92], [-7.91, -10.56, 14.71], [-6.35, -8.87, 15.29], [-7.91, -7.18, 15.87], [-9.23, -10.86, 16.66], [-5.27, -9.29, 17.02], [-4.2, -7.6, 17.6], [-5.27, -5.91, 18.18], [-6.59, -9.83, 18.55], [-7.91, -8.03, 19.34], [-6.33, -6.34, 19.94], [-5.29, -10.16, 20.49], [-9.26, -8.34, 21.27], [-5.25, -6.77, 21.69], [-6.86, -10.58, 22.2], [-7.96, -8.85, 22.78], [-6.58, -7.35, 23.22], [-10.32, -10.74, 23.74], [-8.61, -9.33, 24.65], [-6.22, -8.93, 25.32], [-8.84, -9.19, 48.43], [-7.83, -7.36, 47.18], [-0.35, -9.2, 47.16], [-5.39, -7.36, 46.71], [-0.04, -7.37, 45.57], [-5.66, -9.19, 45.13], [-2.39, -7.37, 45.01], [-8.03, -9.2, 44.42], [-2.7, -9.2, 43.43], [-7.68, -7.37, 42.85], [-0.35, -9.2, 42.75], [-5.33, -7.37, 42.21], [-0.06, -7.38, 41.16], [-5.63, -9.2, 40.63], [-2.42, -7.37, 40.58], [-7.99, -9.19, 40.05], [-2.71, -9.2, 38.99], [-7.7, -7.36, 38.46], [-0.35, -9.2, 38.41], [-5.33, -7.37, 37.87], [-0.06, -7.38, 36.83], [-5.63, -9.2, 36.29], [-2.42, -7.37, 36.24], [-7.99, -9.19, 35.71], [-2.71, -9.2, 34.65], [-7.7, -7.36, 34.12], [-0.35, -9.2, 34.07], [-5.33, -7.37, 33.53], [-0.06, -7.38, 32.49], [-5.63, -9.2, 31.95], [-2.42, -7.39, 31.91], [-7.98, -9.18, 31.28], [-2.76, -9.2, 30.32], [-7.69, -7.33, 29.71], [-0.31, -9.19, 29.66], [-5.33, -7.46, 29.06], [-0.06, -7.33, 28.11], [-5.82, -9.18, 27.5], [-2.52, -7.45, 27.66], [-1.97, -9.23, 26.17], [-8.84, -1.87, 48.43], [-7.83, -0.04, 47.18], [-0.35, -1.87, 47.16], [-5.39, -0.03, 46.71], [-0.04, -0.04, 45.57], [-5.66, -1.86, 45.13], [-2.39, -0.04, 45.01], [-8.03, -1.88, 44.42], [-2.7, -1.88, 43.43], [-7.68, -0.04, 42.85], [-0.35, -1.88, 42.75], [-5.33, -0.05, 42.21], [-0.06, -0.05, 41.16], [-5.63, -1.87, 40.63], [-2.42, -0.04, 40.58], [-7.99, -1.86, 40.05], [-2.71, -1.87, 38.99], [-7.7, -0.03, 38.46], [-0.35, -1.88, 38.41], [-5.33, -0.05, 37.87], [-0.06, -0.05, 36.83], [-5.63, -1.87, 36.29], [-2.42, -0.04, 36.24], [-7.99, -1.86, 35.71], [-2.71, -1.87, 34.65], [-7.7, -0.03, 34.12], [-0.35, -1.88, 34.07], [-5.33, -0.05, 33.53], [-0.06, -0.05, 32.49], [-5.62, -1.87, 31.94], [-2.42, -0.04, 31.9], [-7.97, -1.89, 31.3], [-2.76, -1.87, 30.36], [-7.72, -0.07, 29.72], [-0.36, -1.89, 29.74], [-5.38, -10.9, 29.08], [-10.53, -0.09, 28.17], [-5.58, -1.84, 27.6], [-2.46, -10.97, 27.67], [-3.45, -1.92, 26.63], [-8.84, -5.53, 48.43], [-7.83, -3.7, 47.18], [-0.35, -5.54, 47.16], [-5.39, -3.7, 46.71], [-0.04, -3.7, 45.57], [-5.66, -5.53, 45.13], [-2.39, -3.71, 45.01], [-8.03, -5.54, 44.42], [-2.7, -5.54, 43.43], [-7.68, -3.71, 42.85], [-0.35, -5.54, 42.75], [-5.33, -3.71, 42.21], [-0.06, -3.72, 41.16], [-5.63, -5.53, 40.63], [-2.42, -3.7, 40.58], [-7.99, -5.53, 40.05], [-2.71, -5.53, 38.99], [-7.7, -3.7, 38.46], [-0.35, -5.54, 38.41], [-5.33, -3.71, 37.87], [-0.06, -3.72, 36.83], [-5.63, -5.53, 36.29], [-2.42, -3.7, 36.24], [-7.99, -5.53, 35.71], [-2.71, -5.53, 34.65], [-7.7, -3.7, 34.12], [-0.35, -5.54, 34.07], [-5.33, -3.71, 33.53], [-0.06, -3.72, 32.49], [-5.62, -5.54, 31.96], [-2.44, -3.71, 31.9], [-7.98, -5.53, 31.3], [-2.77, -5.55, 30.34], [-7.69, -3.72, 29.67], [-0.36, -5.56, 29.74], [-5.33, -3.74, 29.18], [-0.13, -3.73, 28.15], [-5.55, -5.59, 27.51], [-2.59, -3.81, 27.88], [-3.43, -5.58, 26.41]], "largest_force_eV_per_A": 0.05}, "notes_on_the_results": {"warnings": ["The joined cell has rearranged, moving an atom of Cu in CuBSe₂ by 1.6 Å, and another search could end elsewhere."]}, "run_times": ["structure search with the learned potential PET-MAD and D3 (248 atoms): 1,162 s on 16 vCPUs (AMD EPYC).", "r²SCAN+rVV10 potentials and edges of a bulk crystal in our DFT code, 2 runs (8 atoms): 6 to 9 s each on 16 vCPUs (AMD EPYC, Intel Xeon).", "HSE06 band edges of a bulk crystal in our DFT code, 2 runs (8 atoms): 6 to 15 s each on 16 vCPUs (AMD EPYC).", "r²SCAN+rVV10 relaxation of a slab in our DFT code, 5 runs (120 to 248 atoms): 241 to 2,418 s each on 16 vCPUs (AMD EPYC, Intel Xeon).", "r²SCAN+rVV10 single point of a slab in our DFT code, 5 runs (120 to 248 atoms): 44 to 575 s each on 16 vCPUs (AMD EPYC, Intel Xeon)."]}